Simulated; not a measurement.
{"formula": "Ba5Mo2N7", "space_group": "P-1", "property": "effective masses", "method": {"name": "r²SCAN without spin–orbit coupling or phonons, as the bare bands' conductivity masses, averaged over each edge's carriers at 300 K", "program": "The DFT code and BoltzTraP2 26.3.1", "known_error": "We have no test on bands as narrow as its holes', whose masses depend strongly on the functional, and whose real carriers often hop as small polarons, while in our tests the electrons' masses of 12 semiconductors were 8% off HSE06's."}, "notes": ["A carrier's mass is the harmonic mean over directions.", "The distance to the next band is the least at one k-point, among the states within 0.1 eV of the edge.", "A density-of-states mass gives the effective density of states at 300 K, and can lie under the conductivity mass where a band isn't parabolic.", "Values are capped at 50 mₑ. A heavier mass is only rough, and the interpolation's noise can make it far too light.", "Coordinates of k are in the reciprocal axes of the conventional cell."], "values": {"electron_mass_mₑ": 1.5, "electron_masses_by_direction_mₑ": {"at 17° from [11−1]": 1.0, "at 18° from a": 1.2, "at 18° from c": 4.5}, "electron_density_of_states_mass_mₑ": 1.9, "effective_density_of_conduction_states_at_300_K_per_cm3": 6.6e+19, "conduction_bottom_at": "zone-boundary point k = (0.5, 0, 0.5)", "distance_to_the_next_conduction_band_eV": 0.1, "hole_mass_mₑ": 13, "hole_masses_by_direction_mₑ": {"at 3° from b": 6.0, "at 13° from the normal to the ab plane": 20, "at 13° from a": "over 50"}, "hole_density_of_states_mass_mₑ": 9.8, "effective_density_of_valence_states_at_300_K_per_cm3": 7.7e+20, "valence_top_at": "zone-boundary point k = (0.5, 0, 0.5)", "distance_to_the_next_valence_band_eV": 1.04}, "structure": {"cell": {"a": 6.769, "b": 9.646, "c": 9.748, "alpha": 65.06, "beta": 82.56, "gamma": 90.28}, "sites": [["Ba", "2i", 0.0997, 0.2116, 0.4171], ["Ba", "2i", 0.2039, 0.4124, 0.6526], ["Ba", "2i", 0.2303, 0.0094, 0.0683], ["Ba", "2i", 0.361, 0.5855, 0.1693], ["Ba", "2i", 0.3867, 0.8399, 0.7361], ["Mo", "2i", 0.0767, 0.3633, 0.0232], ["Mo", "2i", 0.3815, 0.7848, 0.4073], ["N", "2i", 0.0524, 0.557, 0.832], ["N", "2i", 0.0785, 0.7936, 0.9755], ["N", "2i", 0.1649, 0.67, 0.3975], ["N", "2i", 0.272, 0.9429, 0.4496], ["N", "2i", 0.3289, 0.3075, 0.066], ["N", "2i", 0.4515, 0.1403, 0.7818], ["N", "2i", 0.4793, 0.3368, 0.4349]], "relaxed_in": "r²SCAN", "starting_structure": "a guess, made by putting other elements into another crystal's structure, and relaxing or resizing it with learned potentials"}, "ground_state": {"method": "r²SCAN", "program": "dft", "energy_above_hull_meV_per_atom": 0, "magnetic_order": "none"}, "notes_on_the_results": {"notes": ["Holes, whose edge lies at the zone-boundary point k = (0.5, 0, 0.5): 6.05 mₑ at 3° from b, 20.4 at 13° from the normal to the ab plane and 67 at 13° from a, with a harmonic mean of 13.1. Their density-of-states mass, with all bands and valleys, is 9.77 mₑ. At the edge's own wavevector, the next band lies 1.17 eV lower. Among the states within 0.1 eV of the edge, that vertical distance falls to about 1.04 eV.", "The remaining notes are on the crystal's structure and ground state.", "At its size, the gap in r²SCAN is typically 20 to 40% too narrow, by our tests, and can be under half the real one."]}, "run_times": {"this_property": ["r²SCAN single point with band energies, 6 runs (28 atoms, 24 k-points): from 13 s (bands at 1 k-point) to 71 s (bands at 320 k-points) on 16 vCPUs (AMD EPYC), summing to 4.6 min.", "BoltzTraP2, band interpolation and Boltzmann transport (28 atoms, 4 bands, 569 irreducible k-points): 4 s on 4 vCPUs (AMD EPYC).", "Together these used 74 vCPU-minutes."]}}